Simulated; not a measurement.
{"series": "Metals in amorphous GeS₂", "what_changes": "the metal", "about": "These values are gathered from the members' own records, and the series may have further members that aren't given here. A pair of members is compared in the methods that have both. The methods disagree on it if two put it in opposite orders, each by more than any stated margin, and it's otherwise too close to tell if one is within that margin. Signs are counted likewise. A percentage is null where the mean size is within the margin. Agreement between methods doesn't show that they're right.", "quantities": [{"quantity": "the energy of solution from its own crystal, at the stablest charge with the Fermi level at mid-gap, in eV", "methods_and_checks": ["Plane-wave PAW DFT, at Γ, as means over one to four periodic amorphous cells. The cells were quenched by a learned potential, or built by bond switching with an assumed chemistry and annealed by one, and then relaxed by DFT. r²SCAN found the structures. The other methods are single points at its lowest sites and its one or two highest tops, and may themselves prefer others. DD-PBE0 is PBE0 with 1/ε∞ of exact exchange. The guest is one added atom, and a charge is the whole cell's. No energy of solution was checked against a measurement. Mid-gap is at another absolute energy in each film. A missed site leaves an energy too high, most often for a metal that reacts with the film."], "members": [{"member": "Li", "note": "The search found the cell lower at mid-gap at charge 0, which has no value. Some have doubts on their site or state.", "r²SCAN": -1.76, "r²SCAN+rVV10": -1.8, "PBEsol": -1.73}, {"member": "Be", "note": "No lower charge than the stablest was tried. Some have doubts on their site or state.", "r²SCAN+rVV10": -1.49, "PBEsol": -1.56}, {"member": "Na", "note": "The search found the cell lower at mid-gap at charge 0, which has no value. Some have doubts on their site or state.", "r²SCAN": -1.86, "r²SCAN+rVV10": -1.94}, {"member": "Mg", "note": "Its charge is 0. r²SCAN's cells give -2.54 and -3.22. No lower charge than the stablest was tried. Some have doubts on their site or state.", "r²SCAN+rVV10": -2.96, "PBEsol": -2.7}, {"member": "Al", "note": "Its charge is +1. r²SCAN's cells give -2.80 and -1.89. The search found the cell lower at mid-gap at charge 0, which has no value. Some have doubts on their site or state.", "r²SCAN": -2.35, "r²SCAN+rVV10": -2.4, "PBEsol": -2.1}, {"member": "K", "note": "Its charge is +1. r²SCAN's cells give -2.34 and -2.58. The search found the cell lower at mid-gap at charge 0, which has no value. Some have doubts on their site or state.", "r²SCAN": -2.46, "r²SCAN+rVV10": -2.61, "PBEsol": -2.27}, {"member": "Ca", "note": "Its charge is 0. r²SCAN's cells give -4.24 and -4.74. No lower charge than the stablest was tried. Some have doubts on their site or state.", "r²SCAN": -4.49, "r²SCAN+rVV10": -4.62, "PBEsol": -4.23}, {"member": "Sc", "note": "Its charge is 0 in r²SCAN and r²SCAN+rVV10; +1 in PBEsol. r²SCAN's cells give -3.53 and -4.28. No lower charge than the stablest was tried. Some have doubts on their site or state.", "r²SCAN": -3.9, "r²SCAN+rVV10": -4.01, "PBEsol": -3.68}, {"member": "V", "note": "Its charge is 0. r²SCAN's cells give -1.52 and -1.95. No lower charge than the stablest was tried. Some have doubts on their site or state.", "r²SCAN": -1.73, "r²SCAN+rVV10": -1.76, "PBEsol": -0.96}, {"member": "Cr", "note": "Its charge is 0. r²SCAN's cells give -0.85 and -1.12. No lower charge than the stablest was tried. Some have doubts on their site or state.", "r²SCAN": -0.99, "r²SCAN+rVV10": -1.01, "PBEsol": -0.21}, {"member": "Mn", "note": "Its charge is 0. r²SCAN's cells give -1.41 and -2.14. No lower charge than the stablest was tried. Some have doubts on their site or state.", "r²SCAN": -1.78, "r²SCAN+rVV10": -1.81, "PBEsol": -0.73}, {"member": "Fe", "note": "Its charge is 0. r²SCAN's cells give -0.17 and -0.38. Some have doubts on their site or state.", "r²SCAN+rVV10": -0.29, "PBEsol": 0.16}, {"member": "Co", "note": "Its charge is 0. r²SCAN's cells give -0.09 and -0.94. Some have doubts on their site or state.", "r²SCAN": -0.51, "r²SCAN+rVV10": -0.5}, {"member": "Ni", "note": "Its charge is 0. r²SCAN's cells give -0.31 and -0.24. Some have doubts on their site or state.", "r²SCAN+rVV10": -0.28, "PBEsol": -0.12}, {"member": "Cu", "note": "Its charge is −1. r²SCAN's cells give -0.30 and -0.80. No lower charge than the stablest was tried. Some have doubts on their site or state.", "r²SCAN": -0.55, "r²SCAN+rVV10": -0.55}, {"member": "Zn", "note": "No lower charge than the stablest was tried. Some have doubts on their site or state.", "r²SCAN": -1.1, "r²SCAN+rVV10": -1.16, "PBEsol": -1.18}, {"member": "Ge", "note": "Its charge is 0. r²SCAN's cells give -0.46 and -0.57. No lower charge than the stablest was tried. Some have doubts on their site or state.", "r²SCAN": -0.51, "r²SCAN+rVV10": -0.63, "PBEsol": -0.75}, {"member": "Rb", "note": "The search found the cell lower at mid-gap at charge 0, which has no value. Some have doubts on their site or state.", "r²SCAN": -2.53, "r²SCAN+rVV10": -2.73, "PBEsol": -2.35}, {"member": "Sr", "note": "Its charge is 0. r²SCAN's cells give -4.52 and -5.04. No lower charge than the stablest was tried. Some have doubts on their site or state.", "r²SCAN": -4.78, "r²SCAN+rVV10": -4.96, "PBEsol": -4.56}, {"member": "Y", "note": "Its charge is +1 in r²SCAN and PBEsol; 0 in r²SCAN+rVV10. r²SCAN's cells give -4.28 and -4.61. No lower charge than the stablest was tried. Some have doubts on their site or state.", "r²SCAN": -4.44, "r²SCAN+rVV10": -4.57, "PBEsol": -4.27}, {"member": "Zr", "note": "Its charge is 0. r²SCAN's cells give -4.81 and -4.36. No lower charge than the stablest was tried. Some have doubts on their site or state.", "r²SCAN": -4.58, "r²SCAN+rVV10": -4.65, "PBEsol": -4.1}, {"member": "Nb", "note": "Its charge is 0. r²SCAN's cells give -2.81 and -1.91. No lower charge than the stablest was tried. Some have doubts on their site or state.", "r²SCAN": -2.36, "r²SCAN+rVV10": -2.38, "PBEsol": -1.81}, {"member": "Mo", "note": "Its charge is 0. r²SCAN's cells give -0.60 and -0.31. No lower charge than the stablest was tried. Some have doubts on their site or state.", "r²SCAN": -0.46, "r²SCAN+rVV10": -0.42, "PBEsol": -0.51}, {"member": "Rh", "note": "Its charge is −1. r²SCAN's cells give 0.03 and -0.57. No lower charge than the stablest was tried. Some have doubts on their site or state."}, {"member": "Pd", "note": "Its charge is 0. r²SCAN's cells give -0.74 and -0.22. Some have doubts on their site or state.", "r²SCAN": -0.48, "r²SCAN+rVV10": -0.49, "PBEsol": -0.55}, {"member": "Cd", "note": "Its charge is 0. r²SCAN's cells give -0.83 and -1.67. No lower charge than the stablest was tried. Some have doubts on their site or state.", "r²SCAN": -1.25, "r²SCAN+rVV10": -1.31, "PBEsol": -1.14}, {"member": "In", "note": "Its charge is 0. r²SCAN's cells give -0.20 and -0.79. No lower charge than the stablest was tried. Some have doubts on their site or state.", "r²SCAN": -0.49, "r²SCAN+rVV10": -0.59, "PBEsol": -0.45}, {"member": "Sn", "note": "Its charge is 0. r²SCAN's cells give -0.64 and -1.15. No lower charge than the stablest was tried.", "r²SCAN": -0.89, "r²SCAN+rVV10": -1.01, "PBEsol": -0.97}, {"member": "Sb", "note": "Its charge is −1. r²SCAN's cells give 0.17 and -0.95. No lower charge than the stablest was tried. Some have doubts on their site or state.", "r²SCAN": -0.39, "r²SCAN+rVV10": -0.5, "PBEsol": -0.29}, {"member": "Cs", "note": "Its charge is +1. r²SCAN's cells give -2.49 and -2.80. The search found the cell lower at mid-gap at charge 0, which has no value. Some have doubts on their site or state.", "r²SCAN": -2.65, "r²SCAN+rVV10": -2.9, "PBEsol": -2.49}, {"member": "Ba", "note": "Its charge is 0. r²SCAN's cells give -4.79 and -5.42. No lower charge than the stablest was tried. Some have doubts on their site or state.", "r²SCAN": -5.11, "r²SCAN+rVV10": -5.32, "PBEsol": -4.73}, {"member": "La", "note": "Its charge is +1. r²SCAN's cells give -4.79 and -5.02. The search found the cell lower at mid-gap at charge 0, which has no value. Some have doubts on their site or state.", "r²SCAN": -4.9, "r²SCAN+rVV10": -5.04, "PBEsol": -4.54}, {"member": "Hf", "note": "Its charge is 0. r²SCAN's cells give -4.62 and -3.48. No lower charge than the stablest was tried. Some have doubts on their site or state.", "r²SCAN": -4.05, "r²SCAN+rVV10": -4.11, "PBEsol": -3.77}, {"member": "Ta", "note": "The search found the cell lower at mid-gap at charge 0, which has no value. Some have doubts on their site or state.", "r²SCAN": -2.15, "r²SCAN+rVV10": -2.17, "PBEsol": -2.06}, {"member": "W", "note": "Its charge is 0. r²SCAN's cells give -1.55 and -0.83. No lower charge than the stablest was tried. Some have doubts on their site or state.", "r²SCAN": -1.19, "r²SCAN+rVV10": -1.15, "PBEsol": -1.13}, {"member": "Re", "note": "Its charge is 0. r²SCAN's cells give 0.58 and 0.56. No lower charge than the stablest was tried. Some have doubts on their site or state.", "r²SCAN+rVV10": 0.61, "PBEsol": 0.44}, {"member": "Os", "note": "Its charge is 0. r²SCAN's cells give 0.54 and 0.78. Some have doubts on their site or state.", "r²SCAN": 0.66, "r²SCAN+rVV10": 0.75}, {"member": "Ir", "note": "Its charge is −1. r²SCAN's cells give -0.37 and -0.26. No lower charge than the stablest was tried. Some have doubts on their site or state.", "r²SCAN": -0.32, "PBEsol": -0.43}, {"member": "Pt", "note": "Its charge is 0. r²SCAN's cells give -0.70 and -0.04. Some have doubts on their site or state."}, {"member": "Tl", "note": "Its charge is 0. r²SCAN's cells give -0.50 and -0.80. No lower charge than the stablest was tried. Some have doubts on their site or state.", "r²SCAN+rVV10": -0.76, "PBEsol": -0.41}, {"member": "Pb", "note": "Its charge is 0. r²SCAN's cells give -0.99 and -1.55. No lower charge than the stablest was tried. Some have doubts on their site or state.", "r²SCAN": -1.27, "r²SCAN+rVV10": -1.39, "PBEsol": -1.27}, {"member": "Bi", "note": "Its charge is 0 in r²SCAN and r²SCAN+rVV10; −1 in PBEsol. r²SCAN's cells give 0.16 and -0.72. No lower charge than the stablest was tried. Some have doubts on their site or state.", "r²SCAN": -0.28, "r²SCAN+rVV10": -0.43, "PBEsol": -0.21}]}, {"quantity": "the energy of solution from the free atom, at the stablest charge with the Fermi level at mid-gap, in eV", "methods_and_checks": ["Plane-wave PAW DFT, at Γ, as means over one to four periodic amorphous cells. The cells were quenched by a learned potential, or built by bond switching with an assumed chemistry and annealed by one, and then relaxed by DFT. r²SCAN found the structures. The other methods are single points at its lowest sites and its one or two highest tops, and may themselves prefer others. DD-PBE0 is PBE0 with 1/ε∞ of exact exchange. The guest is one added atom, and a charge is the whole cell's. No energy of solution was checked against a measurement. Mid-gap is at another absolute energy in each film. A missed site leaves an energy too high, most often for a metal that reacts with the film."], "members": [{"member": "Li", "note": "Its charge is +1. r²SCAN's cells give -3.35 and -3.32. The search found the cell lower at mid-gap at charge 0, which has no value. Some have doubts on their site or state.", "r²SCAN": -3.33, "r²SCAN+rVV10": -3.42, "PBEsol": -3.41, "HSE06": -3.3, "DD-PBE0": -3.29}, {"member": "Be", "note": "Its charge is 0. r²SCAN's cells give -5.10 and -5.33. No lower charge than the stablest was tried. Some have doubts on their site or state.", "r²SCAN": -5.22, "r²SCAN+rVV10": -5.37, "PBEsol": -5.54, "HSE06": -5.08, "DD-PBE0": -5.08}, {"member": "Na", "note": "Its charge is +1. r²SCAN's cells give -2.93 and -2.96. The search found the cell lower at mid-gap at charge 0, which has no value. Some have doubts on their site or state.", "r²SCAN": -2.94, "r²SCAN+rVV10": -3.08, "PBEsol": -2.92, "HSE06": -2.83, "DD-PBE0": -2.83}, {"member": "Mg", "note": "Its charge is 0. r²SCAN's cells give -4.25 and -4.93. No lower charge than the stablest was tried. Some have doubts on their site or state.", "r²SCAN": -4.59, "r²SCAN+rVV10": -4.77, "PBEsol": -4.42, "HSE06": -4.24, "DD-PBE0": -4.23}, {"member": "Al", "note": "Its charge is +1. r²SCAN's cells give -6.39 and -5.48. The search found the cell lower at mid-gap at charge 0, which has no value. Some have doubts on their site or state.", "r²SCAN": -5.93, "r²SCAN+rVV10": -6.13, "PBEsol": -5.91, "HSE06": -5.76, "DD-PBE0": -5.73}, {"member": "K", "note": "Its charge is +1. r²SCAN's cells give -3.19 and -3.42. The search found the cell lower at mid-gap at charge 0, which has no value. Some have doubts on their site or state.", "r²SCAN": -3.3, "r²SCAN+rVV10": -3.53, "PBEsol": -3.2, "HSE06": -3.13, "DD-PBE0": -3.13}, {"member": "Ca", "note": "Its charge is 0. r²SCAN's cells give -6.34 and -6.85. No lower charge than the stablest was tried. Some have doubts on their site or state.", "r²SCAN": -6.6, "r²SCAN+rVV10": -6.85, "PBEsol": -6.34, "HSE06": -6.04, "DD-PBE0": -6.04}, {"member": "Sc", "note": "Its charge is 0 in r²SCAN, r²SCAN+rVV10, HSE06 and DD-PBE0; +1 in PBEsol. r²SCAN's cells give -7.54 and -8.29. No lower charge than the stablest was tried. Some have doubts on their site or state.", "r²SCAN": -7.91, "r²SCAN+rVV10": -8.2, "PBEsol": -8.21, "HSE06": -7.28, "DD-PBE0": -7.3}, {"member": "V", "note": "Its charge is 0. r²SCAN's cells give -6.17 and -6.60. No lower charge than the stablest was tried. Some have doubts on their site or state.", "r²SCAN": -6.38, "r²SCAN+rVV10": -6.67, "PBEsol": -6.93, "HSE06": -5.94, "DD-PBE0": -5.97}, {"member": "Cr", "note": "Its charge is 0. r²SCAN's cells give -4.34 and -4.61. No lower charge than the stablest was tried. Some have doubts on their site or state.", "r²SCAN": -4.47, "r²SCAN+rVV10": -4.76, "PBEsol": -4.96, "HSE06": -4.13, "DD-PBE0": -4.16}, {"member": "Mn", "note": "Its charge is 0. r²SCAN's cells give -4.64 and -5.36. No lower charge than the stablest was tried. Some have doubts on their site or state.", "r²SCAN": -5.0, "r²SCAN+rVV10": -5.26, "PBEsol": -5.28, "HSE06": -4.5, "DD-PBE0": -4.51}, {"member": "Fe", "note": "Its charge is 0. r²SCAN's cells give -4.80 and -5.00. Some have doubts on their site or state.", "r²SCAN": -4.9, "r²SCAN+rVV10": -5.18, "PBEsol": -5.5, "HSE06": -4.34, "DD-PBE0": -4.38}, {"member": "Co", "note": "Its charge is 0. r²SCAN's cells give -4.72 and -5.56. Some have doubts on their site or state.", "r²SCAN": -5.14, "r²SCAN+rVV10": -5.4, "PBEsol": -5.85, "HSE06": -4.26, "DD-PBE0": -4.33}, {"member": "Ni", "note": "Its charge is 0. r²SCAN's cells give -4.90 and -4.83. Some have doubts on their site or state.", "r²SCAN": -4.87, "r²SCAN+rVV10": -5.13, "PBEsol": -5.58, "HSE06": -3.97, "DD-PBE0": -4.02}, {"member": "Cu", "note": "Its charge is −1. r²SCAN's cells give -4.20 and -4.70. No lower charge than the stablest was tried. Some have doubts on their site or state.", "r²SCAN": -4.45, "r²SCAN+rVV10": -4.68, "PBEsol": -4.44, "HSE06": -3.71, "DD-PBE0": -3.73}, {"member": "Zn", "note": "Its charge is 0. r²SCAN's cells give -2.40 and -2.75. No lower charge than the stablest was tried. Some have doubts on their site or state.", "r²SCAN": -2.57, "r²SCAN+rVV10": -2.84, "PBEsol": -2.76, "HSE06": -2.26, "DD-PBE0": -2.25}, {"member": "Ge", "note": "Its charge is 0. r²SCAN's cells give -4.33 and -4.44. No lower charge than the stablest was tried. Some have doubts on their site or state.", "r²SCAN": -4.39, "r²SCAN+rVV10": -4.68, "PBEsol": -4.9, "HSE06": -4.24, "DD-PBE0": -4.23}, {"member": "Rb", "note": "Its charge is +1. r²SCAN's cells give -3.11 and -3.44. The search found the cell lower at mid-gap at charge 0, which has no value. Some have doubts on their site or state.", "r²SCAN": -3.27, "r²SCAN+rVV10": -3.55, "PBEsol": -3.18, "HSE06": -3.08, "DD-PBE0": -3.08}, {"member": "Sr", "note": "Its charge is 0. r²SCAN's cells give -6.35 and -6.86. No lower charge than the stablest was tried. Some have doubts on their site or state.", "r²SCAN": -6.61, "r²SCAN+rVV10": -6.93, "PBEsol": -6.37, "HSE06": -6.09, "DD-PBE0": -6.09}, {"member": "Y", "note": "Its charge is +1 in r²SCAN, PBEsol, HSE06 and DD-PBE0; 0 in r²SCAN+rVV10. r²SCAN's cells give -8.39 and -8.72. No lower charge than the stablest was tried. Some have doubts on their site or state.", "r²SCAN": -8.55, "r²SCAN+rVV10": -8.9, "PBEsol": -8.88, "HSE06": -8.28, "DD-PBE0": -8.28}, {"member": "Zr", "note": "Its charge is 0. r²SCAN's cells give -10.48 and -10.03. No lower charge than the stablest was tried. Some have doubts on their site or state.", "r²SCAN": -10.25, "r²SCAN+rVV10": -10.61, "PBEsol": -10.89, "HSE06": -10.12, "DD-PBE0": -10.14}, {"member": "Nb", "note": "Its charge is 0. r²SCAN's cells give -9.24 and -8.33. No lower charge than the stablest was tried. Some have doubts on their site or state.", "r²SCAN": -8.78, "r²SCAN+rVV10": -9.14, "PBEsol": -9.51, "HSE06": -8.36, "DD-PBE0": -8.39}, {"member": "Mo", "note": "Its charge is 0. r²SCAN's cells give -6.22 and -5.93. No lower charge than the stablest was tried. Some have doubts on their site or state.", "r²SCAN": -6.07, "r²SCAN+rVV10": -6.41, "PBEsol": -7.63, "HSE06": -5.58, "DD-PBE0": -5.64}, {"member": "Rh", "note": "Its charge is −1 in r²SCAN, r²SCAN+rVV10 and PBEsol; 0 in HSE06 and DD-PBE0. r²SCAN's cells give -5.37 and -5.98. No lower charge than the stablest was tried. Some have doubts on their site or state.", "r²SCAN": -5.68, "r²SCAN+rVV10": -6.05, "PBEsol": -7.05, "HSE06": -4.92, "DD-PBE0": -4.95}, {"member": "Pd", "note": "Its charge is 0. r²SCAN's cells give -4.84 and -4.32. Some have doubts on their site or state.", "r²SCAN": -4.58, "r²SCAN+rVV10": -4.93, "PBEsol": -4.99, "HSE06": -3.65, "DD-PBE0": -3.67}, {"member": "Cd", "note": "Its charge is 0. r²SCAN's cells give -1.90 and -2.74. No lower charge than the stablest was tried. Some have doubts on their site or state.", "r²SCAN": -2.32, "r²SCAN+rVV10": -2.64, "PBEsol": -2.33, "HSE06": -1.99, "DD-PBE0": -1.98}, {"member": "In", "note": "Its charge is 0. r²SCAN's cells give -2.59 and -3.19. No lower charge than the stablest was tried. Some have doubts on their site or state.", "r²SCAN": -2.89, "r²SCAN+rVV10": -3.24, "PBEsol": -3.17, "HSE06": -2.61, "DD-PBE0": -2.6}, {"member": "Sn", "note": "Its charge is 0. r²SCAN's cells give -3.77 and -4.28. No lower charge than the stablest was tried.", "r²SCAN": -4.02, "r²SCAN+rVV10": -4.4, "PBEsol": -4.54, "HSE06": -3.82, "DD-PBE0": -3.83}, {"member": "Sb", "note": "No lower charge than the stablest was tried. Some have doubts on their site or state.", "r²SCAN": -2.93, "r²SCAN+rVV10": -3.29, "PBEsol": -3.39, "HSE06": -2.71, "DD-PBE0": -2.73}, {"member": "Cs", "note": "Its charge is +1. r²SCAN's cells give -3.17 and -3.47. The search found the cell lower at mid-gap at charge 0, which has no value. Some have doubts on their site or state.", "r²SCAN": -3.32, "r²SCAN+rVV10": -3.67, "PBEsol": -3.26, "HSE06": -3.12, "DD-PBE0": -3.12}, {"member": "Ba", "note": "Its charge is 0. r²SCAN's cells give -6.80 and -7.44. No lower charge than the stablest was tried. Some have doubts on their site or state.", "r²SCAN": -7.12, "r²SCAN+rVV10": -7.52, "PBEsol": -6.85, "HSE06": -6.54, "DD-PBE0": -6.55}, {"member": "La", "note": "Its charge is +1. r²SCAN's cells give -8.71 and -8.94. The search found the cell lower at mid-gap at charge 0, which has no value. Some have doubts on their site or state.", "r²SCAN": -8.83, "r²SCAN+rVV10": -9.26, "PBEsol": -9.28, "HSE06": -8.61, "DD-PBE0": -8.62}, {"member": "Hf", "note": "Its charge is 0. r²SCAN's cells give -10.98 and -9.84. No lower charge than the stablest was tried. Some have doubts on their site or state.", "r²SCAN": -10.41, "r²SCAN+rVV10": -10.8, "PBEsol": -10.83, "HSE06": -10.03, "DD-PBE0": -10.04}, {"member": "Ta", "note": "Its charge is +1. r²SCAN's cells give -10.37 and -9.77. The search found the cell lower at mid-gap at charge 0, which has no value. Some have doubts on their site or state.", "r²SCAN": -10.07, "r²SCAN+rVV10": -10.48, "PBEsol": -11.0, "HSE06": -9.65, "DD-PBE0": -9.68}, {"member": "W", "note": "Its charge is 0. r²SCAN's cells give -9.47 and -8.76. No lower charge than the stablest was tried. Some have doubts on their site or state.", "r²SCAN": -9.12, "r²SCAN+rVV10": -9.5, "PBEsol": -10.28, "HSE06": -8.48, "DD-PBE0": -8.57}, {"member": "Re", "note": "Its charge is 0. r²SCAN's cells give -6.92 and -6.94. No lower charge than the stablest was tried. Some have doubts on their site or state.", "r²SCAN": -6.93, "r²SCAN+rVV10": -7.35, "PBEsol": -8.35, "HSE06": -6.14, "DD-PBE0": -6.18}, {"member": "Os", "note": "Its charge is 0. r²SCAN's cells give -7.55 and -7.31. Some have doubts on their site or state.", "r²SCAN": -7.43, "r²SCAN+rVV10": -7.81, "PBEsol": -8.9, "HSE06": -6.69, "DD-PBE0": -6.71}, {"member": "Ir", "note": "Its charge is −1. r²SCAN's cells give -7.47 and -7.37. No lower charge than the stablest was tried. Some have doubts on their site or state.", "r²SCAN": -7.42, "r²SCAN+rVV10": -7.84, "PBEsol": -8.8, "HSE06": -6.83, "DD-PBE0": -6.85}, {"member": "Pt", "note": "Its charge is 0. r²SCAN's cells give -6.36 and -5.71. Some have doubts on their site or state.", "r²SCAN": -6.03, "r²SCAN+rVV10": -6.41, "PBEsol": -6.78, "HSE06": -5.45, "DD-PBE0": -5.46}, {"member": "Tl", "note": "No lower charge than the stablest was tried. Some have doubts on their site or state.", "r²SCAN": -2.73, "r²SCAN+rVV10": -3.11, "PBEsol": -2.79, "HSE06": -2.4, "DD-PBE0": -2.39}, {"member": "Pb", "note": "Its charge is 0. r²SCAN's cells give -3.81 and -4.36. No lower charge than the stablest was tried. Some have doubts on their site or state.", "r²SCAN": -4.09, "r²SCAN+rVV10": -4.49, "PBEsol": -4.62, "HSE06": -3.85, "DD-PBE0": -3.87}, {"member": "Bi", "note": "Its charge is 0 in r²SCAN, r²SCAN+rVV10, HSE06 and DD-PBE0; −1 in PBEsol. r²SCAN's cells give -2.12 and -3.00. No lower charge than the stablest was tried. Some have doubts on their site or state.", "r²SCAN": -2.56, "r²SCAN+rVV10": -2.97, "PBEsol": -3.11, "HSE06": -2.43, "DD-PBE0": -2.44}], "agreement": {"margin": 0.2, "all methods": {"on_each_member's_sign": {"agree": 42, "disagree": 0}, "on_each_pair's_order": {"agree": 750, "disagree": 26, "too_close_to_tell": 85}}, "r²SCAN+rVV10 against r²SCAN": {"on_each_member's_sign": {"agree": 42, "disagree": 0}, "on_each_pair's_order": {"agree": 810, "disagree": 0, "too_close_to_tell": 51}, "mean_difference": -0.315, "mean_absolute_difference_as_percent_of_the_mean_size": 5.7, "mean_absolute_difference_in_changes_between_members_as_percent_of_their_mean_size": 3.5}, "PBEsol against r²SCAN": {"on_each_member's_sign": {"agree": 42, "disagree": 0}, "on_each_pair's_order": {"agree": 778, "disagree": 15, "too_close_to_tell": 68}, "mean_difference": -0.451, "mean_absolute_difference_as_percent_of_the_mean_size": 9.1, "mean_absolute_difference_in_changes_between_members_as_percent_of_their_mean_size": 21.1}, "HSE06 against r²SCAN": {"on_each_member's_sign": {"agree": 42, "disagree": 0}, "on_each_pair's_order": {"agree": 794, "disagree": 2, "too_close_to_tell": 65}, "mean_difference": 0.418, "mean_absolute_difference_as_percent_of_the_mean_size": 7.5, "mean_absolute_difference_in_changes_between_members_as_percent_of_their_mean_size": 10.6}, "DD-PBE0 against r²SCAN": {"on_each_member's_sign": {"agree": 42, "disagree": 0}, "on_each_pair's_order": {"agree": 797, "disagree": 2, "too_close_to_tell": 62}, "mean_difference": 0.403, "mean_absolute_difference_as_percent_of_the_mean_size": 7.2, "mean_absolute_difference_in_changes_between_members_as_percent_of_their_mean_size": 10.0}}}]}